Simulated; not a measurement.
{"material": "Pnma PbBr₂(100) on F-43m BAs(100)", "family": "junctions of semiconductors and insulators", "design": {"substrate": "BAs", "film": "PbBr2", "fit": 1}, "method": "One abrupt interface between two stoichiometric slabs in vacuum, at 0 K, with the film strained to the substrate. Indices are on the axes of each space group's standard setting. Each crystal was relaxed beforehand in r²SCAN+rVV10 in VASP. The learned potential PET-MAD ranked its faces and endings, and with D3 chose the arrangement, and but for magnetic metals and some other magnets set the film's thinning and inner displacements and each slab's far face, which DFT holds as they are. r²SCAN+rVV10 in our DFT code (PAW, 480 eV, dipole correction) relaxed up to 6 Å on each side of the interface, and the same atoms of each slab alone, for up to three pairs of endings. The values are those of the pair with the highest work of separation less the cost of its two cuts, which is the potential's less what the bare slabs gain in DFT. Band edges are those of the unstrained bulk crystals in HSE06, plus any spin–orbit shift from r²SCAN in VASP, lined up by the atoms' potentials in each slab's middle, and followed to the interface along any field there.", "check_against_measurements": {"summary": "The valence offsets were compared with published measurements on 103 pairs, whatever face was measured, and the conduction offsets on 40, many of them derived from measured gaps. They were 0.91 and 0.93 eV off (root mean square). Half of the valence offsets were within 0.38 eV, but 19 missed by over 1 eV, and the worst by 3.9 eV. Sorted afterwards, those with a face that is said to be made neutral by a partly filled plane, or with a warning of a field, did no better than predicting no change, and those with a gap of over 6 eV were about 1.2 eV off. The work and the dipole are unchecked. About a fifth of the library was added after this comparison: most of its magnets, ordered alloys and semimetals, every crystal of over 24 atoms, and those with Pr, Nd or a noble gas.", "properties": {"valence offset": {"bar": "missed, with a mean error in a change of 0.92 eV, against a bar of 0.35 and 1.76 for predicting no change", "least_change_taken_as_resolved": "0.95 eV"}, "conduction offset": {"bar": "missed, with a mean error in a change of 0.70 eV, against a bar of 0.35 and 1.42 for predicting no change", "least_change_taken_as_resolved": "0.95 eV"}}}, "warnings": ["Nothing tests how far the two crystals would react in time, or whether this interface could be grown. Other faces, endings or oxygen contents can give very different values."], "caution": "Some of these results are doubtful; see the notes after them.", "substrate": {"formula": "BAs", "space_group": "F-43m", "lattice_lengths_A": [4.78, 4.78, 4.78], "face": "(100)", "cells_in_the_ending": 4, "outer_planes_before_relaxing": "As₂, B₄ at 1.2 Å, As₄ at 2.4 Å", "on_the_relaxed_bare_face": "each element's outermost atom lies at a depth of 0.0 Å for As and 1.1 Å for B", "r2scan_rvv10_gap_without_spin_orbit_coupling_eV": 1.34, "spin_orbit_coupling_included": true, "bare_ionisation_energy_eV": 5.45}, "film": {"formula": "PbBr2", "space_group": "Pnma", "lattice_lengths_A": [8.011, 4.732, 9.574], "face": "(100)", "cells_in_the_ending": 1, "outer_planes_before_relaxing": "Br, Br at 1.3 Å, Pb₂ at 2.1 Å (the cut goes through a plane of Br₂, and leaves it partly filled, with Br)", "on_the_relaxed_bare_face": "each element's outermost atom lies at a depth of 0.0 Å for Br and 1.8 Å for Pb", "note": "The lattice lengths are the unstrained crystal's, and the bare levels the strained film's.", "r2scan_rvv10_gap_without_spin_orbit_coupling_eV": 3.55, "spin_orbit_coupling_included": true, "bare_ionisation_energy_eV": 7.87}, "fit": "2 cells of PbBr₂(100) on 8 of BAs(100), with [001] along [001], in 91.4 Å² and 220 atoms; the film is strained by +1.0% and −0.1% in the plane and −0.4% along its normal", "values": {"valence_offset_eV": -2.19, "work_of_separation_J_per_m2": 0.94, "shortest_distance_across_A": 2.08, "interface_dipole_eV": 0.23, "alignment": "staggered (type II), with the lower conduction edge in PbBr₂ and the higher valence edge in BAs"}, "standard_errors": {}, "definitions": {"valence_offset_eV": "The film's valence edge less the substrate's.", "work_of_separation_J_per_m2": "The energy to part the interface into two relaxed slabs, with the film still strained.", "shortest_distance_across_A": "The shortest distance between an atom of the substrate and one of the film.", "interface_dipole_eV": "How far joining raises the film's levels against the substrate's, from where a common vacuum level puts them."}, "search": ["the learned potential PET-MAD, with D3's dispersion, relaxed 64 placings of 4 pairs of endings, and has a work of separation of 0.88 J/m² for this one", "BAs(100) is made neutral by a partly filled outer plane, and ends, before relaxing and in 4 cells of its face, in As₂, B₄ at 1.2 Å, As₄ at 2.4 Å", "PbBr₂ ends, before relaxing and in one cell of its face, in Br, Br at 1.3 Å, Pb₂ at 2.1 Å (the cut goes through a plane of Br₂, and leaves it partly filled, with Br)"], "bonding": "shortest distance across 2.08 Å (Br–B, the film's atom first); contacts within 1.17 times their covalent radii and 0.7 Å of both atoms' shortest: Br–B 1.1 per nm² at 2.08 Å, Br–As 3.3 per nm² at 2.41–2.48 Å, Pb–B 1.1 per nm² at 2.62 Å, Pb–As 2.2 per nm² at 2.86–2.89 Å", "structure": {"cell_A": [[6.761, 6.761, 0.0], [-6.761, 6.761, 0.0], [0.0, 0.0, 60.48]], "symbols": "As As B B B B As As As As B B B B As As As As B B B B As As As As B B B B As As As As B B B B As As As As B B B B As As As As B B B B As As As As B B B B As As As As B B B B As As As As B B B B As As As As B B B B As As As As B B B B As As As As B B B B As As As As B B B B As As As As B B B B As As As As B B B B As As As As B B B B As As As As B B B B As As As As B B B B As As As As B B B B As As Br Br Pb Pb Br Br Br Br Pb Pb Br Br Br Br Pb Pb Br Br Br Br Pb Pb Br Br Br Br Pb Pb Br Br Br Br Pb Pb Br Br Br Br Pb Pb Br Br Br Br Pb Pb Br Br Br Br Pb Pb Br Br Br Br Pb Pb Br Br", "substrate_atoms": 160, "positions_from_the_learned_potential_A": [[-3.38, 8.89, 7.7], [3.38, 4.65, 7.7], [4.37, 5.01, 9.45], [-2.39, 8.52, 9.44], [2.39, 5.01, 9.45], [-4.37, 8.52, 9.44], [-1.74, 10.15, 10.46], [-1.79, 6.77, 10.32], [1.74, 3.38, 10.46], [-4.96, 6.76, 10.32], [0.0, 0.0, 11.47], [-0.0, 3.38, 11.58], [-3.38, 6.76, 11.7], [-3.38, 10.14, 11.76], [0.0, 5.09, 12.76], [0.0, 1.68, 12.76], [3.38, 5.08, 12.87], [-3.38, 8.44, 12.87], [1.69, 1.69, 14.01], [1.69, 5.07, 14.01], [-1.69, 8.45, 14.01], [5.07, 5.07, 14.01], [-5.07, 6.76, 15.2], [1.69, 3.38, 15.2], [-1.69, 6.76, 15.2], [-1.69, 10.14, 15.2], [3.38, 3.38, 16.4], [-3.38, 6.76, 16.4], [0.0, 3.38, 16.4], [0.0, 0.0, 16.4], [-3.38, 8.45, 17.59], [3.38, 5.07, 17.59], [0.0, 1.69, 17.59], [0.0, 5.07, 17.59], [5.07, 5.07, 18.79], [-1.69, 8.45, 18.79], [1.69, 5.07, 18.79], [1.69, 1.69, 18.79], [-1.69, 10.14, 19.98], [-1.69, 6.76, 19.98], [1.69, 3.38, 19.98], [-5.07, 6.76, 19.98], [0.0, 0.0, 21.18], [0.0, 3.38, 21.18], [-3.38, 6.76, 21.18], [3.38, 3.38, 21.18], [0.0, 5.07, 22.37], [-0.0, 1.69, 22.37], [3.38, 5.07, 22.37], [-3.38, 8.45, 22.37], [1.69, 1.69, 23.57], [1.69, 5.07, 23.57], [-1.69, 8.45, 23.57], [5.07, 5.07, 23.57], [-5.07, 6.76, 24.76], [1.69, 3.38, 24.76], [-1.69, 6.76, 24.76], [-1.69, 10.14, 24.76], [3.38, 3.38, 25.96], [-3.38, 6.76, 25.96], [0.0, 3.38, 25.96], [0.0, 0.0, 25.96], [-3.39, 8.45, 27.08], [3.37, 5.07, 27.21], [-0.0, 1.7, 27.15], [0.01, 5.06, 27.17], [-1.64, 11.84, 28.37], [-1.73, 8.46, 28.25], [1.64, 5.04, 28.44], [-5.02, 8.47, 28.28], [-1.67, 10.1, 29.5], [-1.67, 6.8, 29.51], [1.68, 3.31, 29.62], [-5.08, 6.82, 29.54], [-0.02, 0.88, 30.31], [-0.03, 2.52, 30.52], [3.4, 6.8, 30.76], [-3.34, 10.12, 30.73], [3.74, 5.07, 31.86], [-2.83, 8.42, 31.8], [3.38, 8.89, 7.7], [-3.38, 4.65, 7.7], [-2.39, 5.01, 9.45], [4.37, 8.52, 9.44], [-4.37, 5.01, 9.45], [2.39, 8.52, 9.44], [-1.74, 3.38, 10.46], [4.97, 6.77, 10.32], [1.74, 10.14, 10.46], [1.8, 6.76, 10.32], [0.0, 6.76, 11.47], [-0.0, 10.14, 11.58], [3.38, 6.76, 11.7], [-3.38, 3.38, 11.76], [0.0, 11.85, 12.76], [0.0, 8.44, 12.76], [-3.38, 5.08, 12.87], [3.38, 8.44, 12.87], [1.69, 8.45, 14.01], [1.69, 11.83, 14.01], [5.07, 8.45, 14.01], [-1.69, 5.07, 14.01], [1.69, 6.76, 15.2], [1.69, 10.14, 15.2], [5.07, 6.76, 15.2], [-1.69, 3.38, 15.2], [-3.38, 3.38, 16.4], [3.38, 6.76, 16.4], [0.0, 10.14, 16.4], [0.0, 6.76, 16.4], [3.38, 8.45, 17.59], [-3.38, 5.07, 17.59], [0.0, 8.45, 17.59], [0.0, 11.83, 17.59], [-1.69, 5.07, 18.79], [5.07, 8.45, 18.79], [1.69, 11.83, 18.79], [1.69, 8.45, 18.79], [-1.69, 3.38, 19.98], [5.07, 6.76, 19.98], [1.69, 10.14, 19.98], [1.69, 6.76, 19.98], [0.0, 6.76, 21.18], [0.0, 10.14, 21.18], [3.38, 6.76, 21.18], [3.38, 10.14, 21.18], [0.0, 11.83, 22.37], [0.0, 8.45, 22.37], [-3.38, 5.07, 22.37], [3.38, 8.45, 22.37], [1.69, 8.45, 23.57], [1.69, 11.83, 23.57], [5.07, 8.45, 23.57], [-1.69, 5.07, 23.57], [1.69, 6.76, 24.76], [1.69, 10.14, 24.76], [5.07, 6.76, 24.76], [-1.69, 3.38, 24.76], [3.38, 10.14, 25.96], [3.38, 6.76, 25.96], [0.0, 10.14, 25.96], [0.0, 6.76, 25.96], [3.37, 8.44, 27.08], [-3.38, 5.07, 27.2], [0.01, 8.46, 27.12], [0.01, 11.83, 27.15], [-1.64, 5.04, 28.4], [5.0, 8.47, 28.27], [1.65, 11.83, 28.4], [1.73, 8.45, 28.28], [-1.7, 3.31, 29.58], [5.07, 6.8, 29.53], [1.7, 10.08, 29.53], [1.7, 6.79, 29.59], [0.0, 7.64, 30.3], [0.02, 9.39, 30.54], [-3.39, 6.8, 30.7], [3.34, 10.1, 30.77], [-3.61, 5.11, 31.87], [3.44, 8.43, 32.03], [3.1, 6.44, 52.78], [-3.31, 3.41, 51.88], [1.35, 8.06, 51.03], [-0.69, 2.66, 50.46], [1.42, 4.75, 50.06], [4.24, 7.58, 48.96], [-2.0, 4.72, 48.53], [0.78, 7.5, 47.63], [3.02, 9.72, 46.91], [1.33, 4.65, 46.65], [-0.92, 2.42, 45.92], [3.01, 6.37, 44.92], [-0.86, 5.86, 44.65], [3.08, 9.82, 43.65], [0.82, 7.59, 42.92], [-0.86, 2.51, 42.66], [1.39, 4.75, 41.93], [4.21, 7.54, 40.93], [-2.06, 4.69, 40.66], [0.77, 7.48, 39.66], [3.02, 9.72, 38.93], [1.33, 4.65, 38.67], [-0.94, 2.36, 37.89], [3.13, 6.29, 36.78], [-1.01, 6.11, 36.5], [3.23, 9.77, 35.52], [1.41, 8.11, 34.05], [-0.69, 2.28, 33.05], [1.76, 5.12, 33.32], [-1.4, 5.26, 32.88], [-0.28, 9.82, 52.78], [-6.69, 6.79, 51.88], [-2.03, 11.44, 51.03], [-4.07, 6.04, 50.46], [-1.96, 8.13, 50.06], [0.86, 10.96, 48.96], [-5.38, 8.1, 48.53], [-2.6, 10.88, 47.63], [-0.36, 13.1, 46.91], [-2.05, 8.03, 46.65], [-4.3, 5.8, 45.92], [-0.37, 9.75, 44.92], [-4.24, 9.24, 44.65], [-0.3, 13.2, 43.65], [4.2, 4.21, 42.92], [-4.24, 5.89, 42.66], [-1.99, 8.13, 41.93], [0.83, 10.92, 40.93], [-5.44, 8.07, 40.66], [-2.61, 10.86, 39.66], [-0.36, 13.1, 38.93], [-2.05, 8.03, 38.67], [-4.36, 5.78, 37.98], [-0.34, 9.89, 36.97], [-4.18, 9.24, 36.83], [-0.13, 13.02, 34.88], [-2.32, 11.06, 35.16], [-3.77, 5.83, 35.08], [0.09, 10.26, 32.45], [-4.42, 8.47, 33.58]], "relaxed_positions_A": [[-3.38, 8.89, 7.7], [3.38, 4.65, 7.7], [4.37, 5.01, 9.45], [-2.39, 8.52, 9.44], [2.39, 5.01, 9.45], [-4.37, 8.52, 9.44], [-1.74, 10.15, 10.46], [-1.79, 6.77, 10.32], [1.74, 3.38, 10.46], [-4.96, 6.76, 10.32], [0.0, 0.0, 11.47], [-0.0, 3.38, 11.58], [-3.38, 6.76, 11.7], [-3.38, 10.14, 11.76], [0.0, 5.09, 12.76], [0.0, 1.68, 12.76], [3.38, 5.08, 12.87], [-3.38, 8.44, 12.87], [1.69, 1.69, 14.01], [1.69, 5.07, 14.01], [-1.69, 8.45, 14.01], [5.07, 5.07, 14.01], [-5.07, 6.76, 15.2], [1.69, 3.38, 15.2], [-1.69, 6.76, 15.2], [-1.69, 10.14, 15.2], [3.38, 3.38, 16.4], [-3.38, 6.76, 16.4], [0.0, 3.38, 16.4], [0.0, 0.0, 16.4], [-3.38, 8.45, 17.59], [3.38, 5.07, 17.59], [0.0, 1.69, 17.59], [0.0, 5.07, 17.59], [5.07, 5.07, 18.79], [-1.69, 8.45, 18.79], [1.69, 5.07, 18.79], [1.69, 1.69, 18.79], [-1.69, 10.14, 19.98], [-1.69, 6.76, 19.98], [1.69, 3.38, 19.98], [-5.07, 6.76, 19.98], [0.0, 0.0, 21.18], [0.0, 3.38, 21.18], [-3.38, 6.76, 21.18], [3.38, 3.38, 21.18], [0.0, 5.07, 22.37], [0.0, 1.69, 22.37], [3.38, 5.07, 22.37], [-3.38, 8.45, 22.37], [1.69, 1.69, 23.57], [1.69, 5.07, 23.57], [-1.69, 8.45, 23.57], [5.07, 5.07, 23.57], [-5.07, 6.76, 24.76], [1.69, 3.38, 24.76], [-1.69, 6.76, 24.76], [-1.69, 10.14, 24.76], [3.38, 3.38, 25.96], [-3.38, 6.76, 25.96], [0.0, 3.38, 25.96], [0.0, 0.0, 25.96], [-3.39, 8.45, 27.09], [3.37, 5.07, 27.21], [-0.0, 1.7, 27.15], [0.01, 5.06, 27.17], [-1.65, 11.85, 28.38], [-1.73, 8.46, 28.26], [1.64, 5.04, 28.45], [-5.02, 8.48, 28.3], [-1.66, 10.11, 29.51], [-1.68, 6.79, 29.51], [1.68, 3.3, 29.64], [-5.07, 6.83, 29.55], [-0.01, 0.9, 30.31], [-0.02, 2.51, 30.54], [3.4, 6.8, 30.79], [-3.34, 10.13, 30.75], [3.78, 5.08, 31.88], [-2.82, 8.44, 31.84], [3.38, 8.89, 7.7], [-3.38, 4.65, 7.7], [-2.39, 5.01, 9.45], [4.37, 8.52, 9.44], [-4.37, 5.01, 9.45], [2.39, 8.52, 9.44], [-1.74, 3.38, 10.46], [4.97, 6.77, 10.32], [1.74, 10.14, 10.46], [1.8, 6.76, 10.32], [0.0, 6.76, 11.47], [-0.0, 10.14, 11.58], [3.38, 6.76, 11.7], [-3.38, 3.38, 11.76], [0.0, 11.85, 12.76], [0.0, 8.44, 12.76], [-3.38, 5.08, 12.87], [3.38, 8.44, 12.87], [1.69, 8.45, 14.01], [1.69, 11.83, 14.01], [5.07, 8.45, 14.01], [-1.69, 5.07, 14.01], [1.69, 6.76, 15.2], [1.69, 10.14, 15.2], [5.07, 6.76, 15.2], [-1.69, 3.38, 15.2], [-3.38, 3.38, 16.4], [3.38, 6.76, 16.4], [0.0, 10.14, 16.4], [0.0, 6.76, 16.4], [3.38, 8.45, 17.59], [-3.38, 5.07, 17.59], [0.0, 8.45, 17.59], [0.0, 11.83, 17.59], [-1.69, 5.07, 18.79], [5.07, 8.45, 18.79], [1.69, 11.83, 18.79], [1.69, 8.45, 18.79], [-1.69, 3.38, 19.98], [5.07, 6.76, 19.98], [1.69, 10.14, 19.98], [1.69, 6.76, 19.98], [0.0, 6.76, 21.18], [0.0, 10.14, 21.18], [3.38, 6.76, 21.18], [3.38, 10.14, 21.18], [0.0, 11.83, 22.37], [0.0, 8.45, 22.37], [-3.38, 5.07, 22.37], [3.38, 8.45, 22.37], [1.69, 8.45, 23.57], [1.69, 11.83, 23.57], [5.07, 8.45, 23.57], [-1.69, 5.07, 23.57], [1.69, 6.76, 24.76], [1.69, 10.14, 24.76], [5.07, 6.76, 24.76], [-1.69, 3.38, 24.76], [3.38, 10.14, 25.96], [3.38, 6.76, 25.96], [0.0, 10.14, 25.96], [0.0, 6.76, 25.96], [3.37, 8.44, 27.09], [-3.38, 5.07, 27.21], [0.0, 8.45, 27.13], [0.01, 11.84, 27.15], [-1.64, 5.04, 28.41], [5.0, 8.47, 28.28], [1.66, 11.84, 28.4], [1.73, 8.45, 28.29], [-1.7, 3.31, 29.6], [5.06, 6.81, 29.54], [1.69, 10.09, 29.54], [1.7, 6.79, 29.6], [-0.0, 7.66, 30.32], [0.02, 9.41, 30.56], [-3.38, 6.81, 30.72], [3.35, 10.12, 30.79], [-3.59, 5.12, 31.91], [3.45, 8.44, 32.04], [3.1, 6.44, 52.75], [-3.31, 3.41, 51.85], [1.34, 8.06, 51.0], [-0.69, 2.66, 50.43], [1.41, 4.76, 50.03], [4.24, 7.58, 48.93], [-2.0, 4.73, 48.5], [0.78, 7.5, 47.6], [3.02, 9.73, 46.88], [1.33, 4.65, 46.62], [-0.93, 2.42, 45.89], [3.01, 6.38, 44.89], [-0.86, 5.86, 44.62], [3.08, 9.82, 43.62], [0.82, 7.59, 42.89], [-0.86, 2.51, 42.64], [1.39, 4.75, 41.9], [4.21, 7.55, 40.9], [-2.06, 4.69, 40.63], [0.76, 7.49, 39.63], [3.02, 9.73, 38.9], [1.33, 4.65, 38.64], [-0.94, 2.37, 37.88], [3.16, 6.31, 36.81], [-1.0, 6.12, 36.51], [3.22, 9.76, 35.53], [1.43, 8.13, 34.03], [-0.69, 2.35, 33.07], [1.8, 5.14, 33.38], [-1.34, 5.31, 32.83], [-0.28, 9.82, 52.75], [-6.69, 6.79, 51.85], [-2.04, 11.45, 51.0], [-4.07, 6.04, 50.43], [-1.97, 8.14, 50.03], [0.86, 10.96, 48.93], [-5.38, 8.11, 48.5], [-2.6, 10.88, 47.6], [-0.36, 13.11, 46.88], [-2.05, 8.03, 46.62], [-4.31, 5.8, 45.89], [-0.37, 9.76, 44.89], [-4.24, 9.24, 44.62], [-0.3, 13.2, 43.62], [4.2, 4.21, 42.89], [-4.24, 5.89, 42.64], [-1.99, 8.13, 41.9], [0.83, 10.93, 40.9], [-5.44, 8.07, 40.63], [-2.62, 10.87, 39.63], [-0.36, 13.11, 38.9], [-2.05, 8.03, 38.64], [-4.35, 5.79, 37.96], [-0.33, 9.89, 36.97], [-4.2, 9.25, 36.84], [-0.13, 13.04, 34.95], [-2.31, 11.06, 35.18], [-3.78, 5.84, 35.05], [0.1, 10.3, 32.44], [-4.45, 8.47, 33.6]], "largest_force_eV_per_A": 0.021}, "notes_on_the_results": {"known_limit": "Our DFT code often warns that a k-mesh, which is shifted off Γ, lacks the crystal's symmetry. For 107 bulk crystals with that warning, the HSE06 gaps were within 0.1 eV of VASP's. Its effect on the slabs is untested. ", "warnings": ["Alone, the slab of BAs carries a field, by which its bare levels were moved 0.14 eV.", "Alone, the slab of BAs has states deep in its gap, as a face that isn't fully reconstructed does. Its bare levels, the dipole and the work may therefore be far from a real surface's, and so may the line-up where the crystals hardly bond.", "PbBr₂'s bare levels, and so the dipole, are those of its partly filled plane, and may be far from a real surface's. So may the line-up, where the crystals hardly bond.", "The joined cell has next to no gap in r²SCAN, so the offsets depend on how the states there are filled.", "The joined cell has rearranged, moving an atom of Br in PbBr₂ by 3.4 Å, and another search could end elsewhere."]}, "run_times": ["structure search with the learned potential PET-MAD and D3 (220 atoms): 826 s on 16 vCPUs (AMD EPYC).", "r²SCAN+rVV10 potentials and edges of a bulk crystal in our DFT code, 2 runs (2 to 12 atoms): 4 to 5 s each on 16 vCPUs (AMD EPYC).", "HSE06 band edges of a bulk crystal in our DFT code, 2 runs (2 to 12 atoms): 8 to 11 s each on 16 vCPUs (AMD EPYC, Intel Xeon).", "r²SCAN+rVV10 relaxation of a slab in our DFT code, 7 runs (60 to 220 atoms): 37 to 1,927 s each on 16 vCPUs (Intel Xeon).", "r²SCAN+rVV10 single point of a slab in our DFT code, 7 runs (60 to 220 atoms): 25 to 195 s each on 16 vCPUs (AMD EPYC, Intel Xeon)."]}